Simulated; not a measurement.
{"series": "Wet etching by F⁻, with 2 further water molecules: Si–NHSiH₃, with NH₂ or OH on the centre", "what_changes": "the number of OH groups on the centre", "about": "These values are gathered from the members' own records, and the series may have further members that aren't given here. A pair of members is compared in the methods that have both. The methods disagree on it if two put it in opposite orders, each by more than any stated margin, and it's otherwise too close to tell if one is within that margin. Signs are counted likewise. A percentage is null where the mean size is within the margin. Agreement between methods doesn't show that they're right.", "quantities": [{"quantity": "the free-energy barrier at 25 °C, in kJ/mol, as the largest rise from the separate reactants, their complex or an intermediate", "methods_and_checks": ["Each cluster is a free molecule, whose name gives the bond that breaks after a dash, or as atoms 1 and 2 of its SMILES, and one step's rate isn't a film's etch rate. The functionals' values are def2-TZVPD single points by PySCF 2.15.1, in SMD water unless another continuum is named, on B3LYP-D4's structures, which a learned potential proposed, and with B3LYP-D4's vibrations. Any CCSD(T) is Psi4 1.11's DLPNO, with MP2's correction to the basis limit and ωB97M-V's solvation. The separate reactants are the cluster alone, and the etchant with its waters, each at 1 mol/L but for water, which is pure. Every method's barrier is along the path whose top is the lowest found by ωB97M-V, though it may start from a minimum beside that path, and every method's highest free energy is on that same path, which needn't be the lowest by the other methods. These calculations missed their check against measurements. ωB97M-V's barriers are 13 kJ/mol (17%) off on average for molecules in water, and order 49 of 53 clearly different pairs rightly, but its differences are about as far off as the measured ones are large. Against films' etch rates it's 27 kJ/mol (30%) off for Si, Ge and their compounds, and 44 (54%) too low for metals' oxides. It orders only 24 of 35 clear pairs of films rightly, and wrongly makes nitride faster than silica in dilute HF, and Ge slower than Si in H₂O₂."], "members": [{"member": "Si(NH₂)₂(OH)–NHSiH₃", "note": "Associative.", "ωB97M-V": 60.6, "PBE0-D3(BJ)": 61.7, "r²SCAN-D4": 51.5, "LC-ωPBE-D3(BJ)": 68.1, "CCSD(T)": 64.4, "ωB97M-V in C-PCM": 69.7}, {"member": "Si(OH)₃–NHSiH₃", "note": "Associative.", "ωB97M-V": 50.6, "PBE0-D3(BJ)": 54.0, "r²SCAN-D4": 49.4, "LC-ωPBE-D3(BJ)": 55.2, "CCSD(T)": 51.5, "ωB97M-V in C-PCM": 57.4}], "agreement": {"margin": 4.0, "all methods": {"on_each_member's_sign": {"agree": 2, "disagree": 0}, "on_each_pair's_order": {"agree": 0, "disagree": 0, "too_close_to_tell": 1}}, "PBE0-D3(BJ) against ωB97M-V": {"on_each_member's_sign": {"agree": 2, "disagree": 0}, "on_each_pair's_order": {"agree": 1, "disagree": 0}, "mean_difference": 2.25, "mean_absolute_difference_as_percent_of_the_mean_size": 4.0, "mean_absolute_difference_in_changes_between_members_as_percent_of_their_mean_size": 23.0}, "r²SCAN-D4 against ωB97M-V": {"on_each_member's_sign": {"agree": 2, "disagree": 0}, "on_each_pair's_order": {"agree": 0, "disagree": 0, "too_close_to_tell": 1}, "mean_difference": -5.15, "mean_absolute_difference_as_percent_of_the_mean_size": 9.3, "mean_absolute_difference_in_changes_between_members_as_percent_of_their_mean_size": 79.0}, "LC-ωPBE-D3(BJ) against ωB97M-V": {"on_each_member's_sign": {"agree": 2, "disagree": 0}, "on_each_pair's_order": {"agree": 1, "disagree": 0}, "mean_difference": 6.05, "mean_absolute_difference_as_percent_of_the_mean_size": 10.9, "mean_absolute_difference_in_changes_between_members_as_percent_of_their_mean_size": 29.0}, "CCSD(T) against ωB97M-V": {"on_each_member's_sign": {"agree": 2, "disagree": 0}, "on_each_pair's_order": {"agree": 1, "disagree": 0}, "mean_difference": 2.35, "mean_absolute_difference_as_percent_of_the_mean_size": 4.2, "mean_absolute_difference_in_changes_between_members_as_percent_of_their_mean_size": 29.0}, "ωB97M-V in C-PCM against ωB97M-V": {"on_each_member's_sign": {"agree": 2, "disagree": 0}, "on_each_pair's_order": {"agree": 1, "disagree": 0}, "mean_difference": 7.95, "mean_absolute_difference_as_percent_of_the_mean_size": 14.3, "mean_absolute_difference_in_changes_between_members_as_percent_of_their_mean_size": 23.0}}}, {"quantity": "the path's highest free energy above the separate reactants at 25 °C, in kJ/mol", "methods_and_checks": ["Each cluster is a free molecule, whose name gives the bond that breaks after a dash, or as atoms 1 and 2 of its SMILES, and one step's rate isn't a film's etch rate. The functionals' values are def2-TZVPD single points by PySCF 2.15.1, in SMD water unless another continuum is named, on B3LYP-D4's structures, which a learned potential proposed, and with B3LYP-D4's vibrations. Any CCSD(T) is Psi4 1.11's DLPNO, with MP2's correction to the basis limit and ωB97M-V's solvation. The separate reactants are the cluster alone, and the etchant with its waters, each at 1 mol/L but for water, which is pure. Every method's barrier is along the path whose top is the lowest found by ωB97M-V, though it may start from a minimum beside that path, and every method's highest free energy is on that same path, which needn't be the lowest by the other methods. These calculations missed their check against measurements. ωB97M-V's barriers are 13 kJ/mol (17%) off on average for molecules in water, and order 49 of 53 clearly different pairs rightly, but its differences are about as far off as the measured ones are large. Against films' etch rates it's 27 kJ/mol (30%) off for Si, Ge and their compounds, and 44 (54%) too low for metals' oxides. It orders only 24 of 35 clear pairs of films rightly, and wrongly makes nitride faster than silica in dilute HF, and Ge slower than Si in H₂O₂."], "members": [{"member": "Si(NH₂)₂(OH)–NHSiH₃", "ωB97M-V": 60.6, "PBE0-D3(BJ)": 61.7, "r²SCAN-D4": 51.5, "LC-ωPBE-D3(BJ)": 68.1, "CCSD(T)": 64.4, "ωB97M-V in C-PCM": 69.7}, {"member": "Si(OH)₃–NHSiH₃", "ωB97M-V": 50.2, "PBE0-D3(BJ)": 50.2, "r²SCAN-D4": 40.0, "LC-ωPBE-D3(BJ)": 55.2, "CCSD(T)": 51.5, "ωB97M-V in C-PCM": 51.4}], "agreement": {"margin": 4.0, "all methods": {"on_each_member's_sign": {"agree": 2, "disagree": 0}, "on_each_pair's_order": {"agree": 1, "disagree": 0}}, "PBE0-D3(BJ) against ωB97M-V": {"on_each_member's_sign": {"agree": 2, "disagree": 0}, "on_each_pair's_order": {"agree": 1, "disagree": 0}, "mean_difference": 0.55, "mean_absolute_difference_as_percent_of_the_mean_size": 1.0, "mean_absolute_difference_in_changes_between_members_as_percent_of_their_mean_size": 10.6}, "r²SCAN-D4 against ωB97M-V": {"on_each_member's_sign": {"agree": 2, "disagree": 0}, "on_each_pair's_order": {"agree": 1, "disagree": 0}, "mean_difference": -9.65, "mean_absolute_difference_as_percent_of_the_mean_size": 17.4, "mean_absolute_difference_in_changes_between_members_as_percent_of_their_mean_size": 10.6}, "LC-ωPBE-D3(BJ) against ωB97M-V": {"on_each_member's_sign": {"agree": 2, "disagree": 0}, "on_each_pair's_order": {"agree": 1, "disagree": 0}, "mean_difference": 6.25, "mean_absolute_difference_as_percent_of_the_mean_size": 11.3, "mean_absolute_difference_in_changes_between_members_as_percent_of_their_mean_size": 24.0}, "CCSD(T) against ωB97M-V": {"on_each_member's_sign": {"agree": 2, "disagree": 0}, "on_each_pair's_order": {"agree": 1, "disagree": 0}, "mean_difference": 2.55, "mean_absolute_difference_as_percent_of_the_mean_size": 4.6, "mean_absolute_difference_in_changes_between_members_as_percent_of_their_mean_size": 24.0}, "ωB97M-V in C-PCM against ωB97M-V": {"on_each_member's_sign": {"agree": 2, "disagree": 0}, "on_each_pair's_order": {"agree": 1, "disagree": 0}, "mean_difference": 5.15, "mean_absolute_difference_as_percent_of_the_mean_size": 9.3, "mean_absolute_difference_in_changes_between_members_as_percent_of_their_mean_size": 76.0}}}]}